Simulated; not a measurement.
{"series": "Paramagnetic pairs with Se on a site of As in zinc-blende GaAs, at the charge 0", "what_changes": "its partner (a small v is a vacancy)", "about": "These values are gathered from the members' own records, and the series may have further members that aren't given here. A pair of members is compared in the methods that have both. The methods disagree on it if two put it in opposite orders, each by more than any stated margin, and it's otherwise too close to tell if one is within that margin. Signs are counted likewise. A percentage is null where the mean size is within the margin. Agreement between methods doesn't show that they're right.", "quantities": [{"quantity": "the principal hyperfine coupling of ⁷⁵As, for the shell and along the axis where it's largest in HSE06, in MHz", "methods_and_checks": ["These are calculated by DFT in VASP, in HSE06, a dielectric-dependent PBE0, r²SCAN and PBEsol, all at HSE06's static structure, with no spin–orbit coupling. Even in the hybrids, a small isotropic part can be off by tens of per cent or more for that reason, as each record's tests on radicals show. Each cell has one k-point. For the same spin density a coupling goes as 1/S. Against measured couplings, HSE06's median error in size was 7% for nuclei other than transition-metal guests' own, which passed our check, and 39% for those, which missed it: d³ and d⁵ ions were too small, and the d⁷ and d⁸ ions of Co, Ni and Cu too large."], "members": [{"member": "Ga_As, S = 1/2", "HSE06": 85.7, "DD-PBE0": 78.4, "r²SCAN": 93.1, "PBEsol": 75.8}, {"member": "N_As, S = 1/2", "note": "never the lowest charge; its spin is spread widely. In PBEsol this coupling differs between the one k-point and a mesh by 42% of the larger.", "HSE06": 190.0}, {"member": "v_Ga, S = 1", "note": "another state is close", "HSE06": 339.0, "DD-PBE0": 267.0, "r²SCAN": 299.0, "PBEsol": 220.0}]}, {"quantity": "the principal hyperfine coupling of ⁶⁹Ga, for the shell and along the axis where it's largest in HSE06, in MHz", "methods_and_checks": ["These are calculated by DFT in VASP, in HSE06, a dielectric-dependent PBE0, r²SCAN and PBEsol, all at HSE06's static structure, with no spin–orbit coupling. Even in the hybrids, a small isotropic part can be off by tens of per cent or more for that reason, as each record's tests on radicals show. Each cell has one k-point. For the same spin density a coupling goes as 1/S. Against measured couplings, HSE06's median error in size was 7% for nuclei other than transition-metal guests' own, which passed our check, and 39% for those, which missed it: d³ and d⁵ ions were too small, and the d⁷ and d⁸ ions of Co, Ni and Cu too large."], "members": [{"member": "Ga_As, S = 1/2", "HSE06": 598.0, "DD-PBE0": 513.0, "r²SCAN": 515.0, "PBEsol": 454.0}, {"member": "N_As, S = 1/2", "note": "never the lowest charge; its spin is spread widely. In PBEsol this coupling differs between the one k-point and a mesh by 19% of the larger.", "HSE06": 1260.0}, {"member": "v_Ga, S = 1", "note": "another state is close. In PBEsol this coupling differs between the one k-point and a mesh by 11% of the larger.", "HSE06": -29.0, "DD-PBE0": -21.4, "r²SCAN": -23.1, "PBEsol": -13.1}]}]}